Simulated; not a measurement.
{"series": "Adsorption of the compounds MH4 on amorphous Al₂O₃ with 7.2 OH per nm², beyond DFT", "what_changes": "the central atom M", "about": "These values are gathered from the members' own records, and the series may have further members that aren't given here. A pair of members is compared in the methods that have both. The methods disagree on it if two put it in opposite orders, each by more than any stated margin, and it's otherwise too close to tell if one is within that margin. Signs are counted likewise. A percentage is null where the mean size is within the margin. Agreement between methods doesn't show that they're right.", "quantities": [{"quantity": "adsorption energy, in eV", "methods_and_checks": ["Plane-wave PAW DFT, with one adsorbate in a periodic slab's cell. A learned potential proposed the poses, r²SCAN+rVV10 relaxed the best, and the other functionals took its lowest structure, which they relaxed again on metals and left as it was elsewhere, so another form may be lower in them. Each value is for the lowest structure found in which the adsorbate stays whole, counted from the clean slab and the free adsorbate, and is negative for binding. A member that reacted in every start, or in effect in its lowest structure, is missing. Reactions weren't searched for and no barrier was calculated, so a member with no remark on a lower product may be only metastable too. Members can also differ in their cell, as each one's coverage shows, and unlike surfaces in their slab's thickness and in how fully they're ended. The methods beyond DFT are single points on r²SCAN+rVV10's structures. The RPA takes the whole slab and PBEsol's orbitals, and rSE adds renormalised single excitations. A CCSD(T)-corrected value is RPA+rSE's on the slab, or failing that r²SCAN+rVV10's, plus CCSD(T)'s difference from it on a capped cluster."], "members": [{"member": "CH4", "note": "0.9 per nm²; no bond to the surface; counted from a metastable form of the clean slab; in r²SCAN+rVV10 its class is unchecked against measurements; in RPA+rSE its class is unchecked against measurements", "RPA+rSE": -0.19, "RPA": -0.12, "r²SCAN+rVV10": -0.22, "rev-vdW-DF2": -0.19, "RPBE-D3": -0.25, "HSE06-D3": -0.24, "ωB97M-V": -0.23}, {"member": "SiH4", "note": "0.9 per nm²; no bond to the surface, with 1 O–H bond of the slab opened; counted from a metastable form of the clean slab; in r²SCAN+rVV10 its class is unchecked against measurements; in RPA+rSE its class is unchecked against measurements", "RPA+rSE": -0.43, "RPA": -0.3, "r²SCAN+rVV10": -0.46, "rev-vdW-DF2": -0.36, "RPBE-D3": -0.39, "HSE06-D3": -0.53, "ωB97M-V": -0.51}], "agreement": {"margin": 0.05, "all methods": {"on_each_member's_sign": {"agree": 2, "disagree": 0}, "on_each_pair's_order": {"agree": 1, "disagree": 0}}, "RPA against RPA+rSE": {"on_each_member's_sign": {"agree": 2, "disagree": 0}, "on_each_pair's_order": {"agree": 1, "disagree": 0}, "mean_difference": 0.1, "mean_absolute_difference_as_percent_of_the_mean_size": 32.3, "mean_absolute_difference_in_changes_between_members_as_percent_of_their_mean_size": 25.0}, "r²SCAN+rVV10 against RPA+rSE": {"on_each_member's_sign": {"agree": 2, "disagree": 0}, "on_each_pair's_order": {"agree": 1, "disagree": 0}, "mean_difference": -0.03, "mean_absolute_difference_as_percent_of_the_mean_size": 9.7, "mean_absolute_difference_in_changes_between_members_as_percent_of_their_mean_size": 0.0}, "rev-vdW-DF2 against RPA+rSE": {"on_each_member's_sign": {"agree": 2, "disagree": 0}, "on_each_pair's_order": {"agree": 1, "disagree": 0}, "mean_difference": 0.035, "mean_absolute_difference_as_percent_of_the_mean_size": 11.3, "mean_absolute_difference_in_changes_between_members_as_percent_of_their_mean_size": 29.2}, "RPBE-D3 against RPA+rSE": {"on_each_member's_sign": {"agree": 2, "disagree": 0}, "on_each_pair's_order": {"agree": 1, "disagree": 0}, "mean_difference": -0.01, "mean_absolute_difference_as_percent_of_the_mean_size": 16.1, "mean_absolute_difference_in_changes_between_members_as_percent_of_their_mean_size": 41.7}, "HSE06-D3 against RPA+rSE": {"on_each_member's_sign": {"agree": 2, "disagree": 0}, "on_each_pair's_order": {"agree": 1, "disagree": 0}, "mean_difference": -0.075, "mean_absolute_difference_as_percent_of_the_mean_size": 24.2, "mean_absolute_difference_in_changes_between_members_as_percent_of_their_mean_size": 20.8}, "ωB97M-V against RPA+rSE": {"on_each_member's_sign": {"agree": 2, "disagree": 0}, "on_each_pair's_order": {"agree": 1, "disagree": 0}, "mean_difference": -0.06, "mean_absolute_difference_as_percent_of_the_mean_size": 19.4, "mean_absolute_difference_in_changes_between_members_as_percent_of_their_mean_size": 16.7}}}]}